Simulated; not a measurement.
{"formula": "Pd3CuAl4", "space_group": "R3", "property": "plasma frequency and Fermi velocity", "method": {"name": "r²SCAN", "program": "The DFT code and BoltzTraP2 26.3.1", "known_error": "In our tests on 28 metals, its plasma frequencies missed the measured ones by 13% in the median and were mostly too high, most of all in the magnets Fe and FeSn, at 1.7 and 2.6 times the measured."}, "notes": ["BoltzTraP2 interpolated the bands from 342 irreducible k-points. The sums over the Fermi surface are at 300 K, without spin–orbit coupling. The plasma frequency is Drude's, unscreened. All electrons are taken to have one mean free path λ, which isn't calculated. Correlations that make electrons heavier are left out."], "caution": "The crystal's structure or ground state is in some doubt; see the notes after the results.", "structure": {"cell": {"a": 6.843, "c": 8.37}, "sites": [["Pd", "9b", 0.0304, 0.7607, 0], ["Cu", "3a", 0, 0, 0.5312], ["Al", "3a", 0, 0, 0.2285], ["Al", "9b", 0.1024, 0.3969, 0.4348]], "relaxed_in": "r²SCAN", "starting_structure": "a guess, made by putting other elements into another crystal's structure, and relaxing or resizing it with learned potentials"}, "values": {"plasma_frequency_eV": 4.81, "rms_fermi_velocity_1e5_m_per_s": 8.23, "resistivity_times_mean_free_path_1e-16_ohm_m2": 18.5, "lowest_plasma_frequency_eV": 4.39, "highest_plasma_frequency_eV": 5.01, "resistivity_times_mean_free_path_along_best_axis_1e-16_ohm_m2": 16.9, "resistivity_times_mean_free_path_along_worst_axis_1e-16_ohm_m2": 22.7}, "ground_state": {"method": "r²SCAN", "program": "dft", "energy_above_hull_meV_per_atom": 0, "magnetic_order": "none"}, "notes_on_the_results": {"notes": ["The plasma frequency is 5.01 eV in the ab plane and 4.39 along c, with a root mean square of 4.81. On their own k-mesh, these sums have 0.19 states per eV and atom at the Fermi level.", "The resistivity times λ is 16.9 × 10⁻¹⁶ Ω m² in the ab plane and 22.7 along c, with a harmonic mean of 18.5.", "The remaining notes are on the crystal's structure and ground state.", "Learned potentials relaxed some other structures of this formula and put them higher, and DFT didn't calculate them, so one may still be lower."]}, "run_times": {"this_property": ["r²SCAN single point with band energies (8 atoms, 432 k-points, bands at 120 k-points): 23 s on 4 vCPUs (AMD EPYC).", "r²SCAN single point with band energies, 2 runs (8 atoms, 432 k-points): 12 s (bands at 342 k-points) and 13 s (bands at 320 k-points) on 16 vCPUs (AMD EPYC).", "BoltzTraP2, band interpolation and Boltzmann transport, 2 runs (8 atoms): 4 s (3 bands, 120 irreducible k-points) and 6 s (4 bands, 342 irreducible k-points) on 4 vCPUs (AMD EPYC).", "Together these used 8.9 vCPU-minutes."]}}